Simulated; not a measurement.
{"material": "Pnma MoO₃(100) on I4/mmm Sm₂O₂Te(102)", "family": "junctions of semiconductors and insulators", "design": {"substrate": "Sm2O2Te", "film": "MoO3", "fit": 1}, "method": "One abrupt interface between two stoichiometric slabs in vacuum, at 0 K, with the film strained to the substrate. Indices are on the axes of each space group's standard setting. Each crystal was relaxed beforehand in r²SCAN+rVV10 in VASP. The learned potential PET-MAD ranked its faces and endings, and with D3 chose the arrangement, and but for magnetic metals and some other magnets set the film's thinning and inner displacements and each slab's far face, which DFT holds as they are. r²SCAN+rVV10 in our DFT code (PAW, 480 eV, dipole correction) relaxed up to 6 Å on each side of the interface, and the same atoms of each slab alone, for up to three pairs of endings. The values are those of the pair with the highest work of separation less the cost of its two cuts, which is the potential's less what the bare slabs gain in DFT. Band edges are those of the unstrained bulk crystals in HSE06, plus any spin–orbit shift from r²SCAN in VASP, lined up by the atoms' potentials in each slab's middle, and followed to the interface along any field there.", "check_against_measurements": {"summary": "The valence offsets were compared with published measurements on 103 pairs, whatever face was measured, and the conduction offsets on 40, many of them derived from measured gaps. They were 0.91 and 0.93 eV off (root mean square). Half of the valence offsets were within 0.38 eV, but 19 missed by over 1 eV, and the worst by 3.9 eV. Sorted afterwards, those with a face that is said to be made neutral by a partly filled plane, or with a warning of a field, did no better than predicting no change, and those with a gap of over 6 eV were about 1.2 eV off. The work and the dipole are unchecked. About a fifth of the library was added after this comparison: most of its magnets, ordered alloys and semimetals, every crystal of over 24 atoms, and those with Pr, Nd or a noble gas.", "properties": {"valence offset": {"bar": "missed, with a mean error in a change of 0.92 eV, against a bar of 0.35 and 1.76 for predicting no change", "least_change_taken_as_resolved": "0.95 eV"}, "conduction offset": {"bar": "missed, with a mean error in a change of 0.70 eV, against a bar of 0.35 and 1.42 for predicting no change", "least_change_taken_as_resolved": "0.95 eV"}}}, "known_limit": "Where our DFT code holds a lanthanide's 4f shell in the core, it uses pslibrary's PAW files with an added f projector. That projector was set by agreement with VASP, so a repeat in VASP isn't wholly independent.", "warnings": ["The 4f electrons of Sm are held in the core, as for a trivalent atom, by pslibrary's PAW files with an added f projector that was set by agreement with VASP.", "Nothing tests how far the two crystals would react in time, or whether this interface could be grown. Other faces, endings or oxygen contents can give very different values."], "caution": "Some of these results are doubtful; see the notes after them.", "substrate": {"formula": "Sm2O2Te", "space_group": "I4/mmm", "lattice_lengths_A": [3.991, 3.991, 12.676], "face": "(102)", "cells_in_the_ending": 1, "outer_planes_before_relaxing": "Sm, O₂Te at 0.6 Å, Sm at 1.2 Å, Sm at 1.7 Å", "on_the_relaxed_bare_face": "each element's outermost atom lies at a depth of 0.0 Å for Sm, 0.3 Å for O and 0.4 Å for Te", "hse06_gap_eV": 2.03, "r2scan_rvv10_gap_without_spin_orbit_coupling_eV": 1.81, "spin_orbit_coupling_included": true, "bare_ionisation_energy_eV": 3.87, "bare_electron_affinity_eV": 1.85}, "film": {"formula": "MoO3", "space_group": "Pnma", "lattice_lengths_A": [13.616, 3.687, 3.901], "face": "(100)", "cells_in_the_ending": 1, "outer_planes_before_relaxing": "O, MoO at 1.8 Å, O at 2.2 Å", "on_the_relaxed_bare_face": "each element's outermost atom lies at a depth of 0.0 Å for O and 1.7 Å for Mo", "note": "The lattice lengths are the unstrained crystal's, and the bare levels the strained film's.", "hse06_gap_eV": 3.2, "r2scan_rvv10_gap_without_spin_orbit_coupling_eV": 2.25, "spin_orbit_coupling_included": true, "bare_ionisation_energy_eV": 9.55, "bare_electron_affinity_eV": 6.35}, "fit": "4 cells of MoO₃(100) on 1 of Sm₂O₂Te(102), with [001] along [010], in 59.8 Å² and 151 atoms; the film is strained by +2.3% and +1.6% in the plane and −2.1% along its normal", "values": {"valence_offset_eV": -2.15, "conduction_offset_eV": -0.97, "work_of_separation_J_per_m2": 0.84, "shortest_distance_across_A": 2.29, "interface_dipole_eV": 3.53, "alignment": "staggered (type II), with the lower conduction edge in MoO₃ and the higher valence edge in Sm₂O₂Te"}, "standard_errors": {}, "definitions": {"valence_offset_eV": "The film's valence edge less the substrate's.", "conduction_offset_eV": "The film's conduction edge less the substrate's.", "work_of_separation_J_per_m2": "The energy to part the interface into two relaxed slabs, with the film still strained.", "shortest_distance_across_A": "The shortest distance between an atom of the substrate and one of the film.", "interface_dipole_eV": "How far joining raises the film's levels against the substrate's, from where a common vacuum level puts them."}, "search": ["the learned potential PET-MAD, with D3's dispersion, relaxed 32 placings, and has a work of separation of 1.23 J/m² for this one", "Sm₂O₂Te ends, before relaxing and in one cell of its face, in Sm, O₂Te at 0.6 Å, Sm at 1.2 Å, Sm at 1.7 Å", "MoO₃ ends, before relaxing and in one cell of its face, in O, MoO at 1.8 Å, O at 2.2 Å", "the potential has no spin, and was given Y in place of Sm"], "other_endings": [], "bonding": "shortest distance across 2.29 Å (O–Sm, the film's atom first); contacts within 1.17 times their covalent radii and 0.7 Å of both atoms' shortest: O–Sm 6.7 per nm² at 2.29–2.50 Å", "structure": {"cell_A": [[3.991, 0.0, 0.0], [0.0, 14.98, 0.0], [0.0, 0.0, 51.84]], "symbols": "Sm O O Te Sm Sm O O Te Sm Sm O O Te Sm Sm O O Te Sm Sm O O Te Sm Sm O O Te Sm Sm O O Te Sm Sm O O Te Sm Sm O O Te Sm Sm O O Te Sm Sm O O Te Sm O Mo O O O O Mo O O Mo O O O O Mo O O Mo O O O O Mo O O Mo O O O O Mo O O Mo O O O O Mo O O Mo O O O O Mo O O Mo O O O O Mo O O Mo O O O O Mo O O Mo O O O O Mo O O Mo O O O O Mo O O Mo O O O O Mo O O Mo O O O O Mo O", "substrate_atoms": 55, "positions_from_the_learned_potential_A": [[1.99, 13.08, 6.72], [0.0, 6.77, 7.21], [3.99, 13.97, 6.98], [3.98, 10.53, 7.07], [1.99, 7.65, 7.74], [0.0, 4.84, 8.33], [1.99, 13.32, 8.8], [2.0, 5.76, 8.81], [1.98, 2.16, 8.7], [3.99, 14.25, 9.22], [1.99, 11.31, 9.82], [0.0, 4.83, 10.49], [3.99, 12.27, 10.36], [0.01, 8.51, 10.37], [1.99, 5.68, 11.06], [3.99, 2.78, 11.44], [2.0, 11.19, 11.98], [2.0, 3.7, 11.98], [2.0, 14.93, 11.98], [3.99, 12.15, 12.59], [2.0, 9.16, 13.07], [0.0, 2.64, 13.67], [-0.0, 10.13, 13.67], [0.0, 6.38, 13.67], [2.0, 3.6, 14.28], [0.0, 0.61, 14.76], [2.0, 9.06, 15.36], [2.0, 1.57, 15.36], [2.0, 12.81, 15.36], [3.99, 10.02, 15.97], [2.0, 7.04, 16.45], [0.0, 0.51, 17.05], [-0.0, 8.0, 17.05], [-0.0, 4.25, 17.05], [2.0, 1.47, 17.66], [0.0, 13.46, 18.13], [2.0, 6.94, 18.74], [2.0, 14.43, 18.74], [2.0, 10.68, 18.74], [3.99, 7.9, 19.28], [1.99, 5.09, 19.91], [0.01, 13.32, 20.34], [3.99, 5.97, 20.38], [3.99, 2.5, 20.0], [2.0, 14.12, 20.93], [0.01, 11.29, 21.38], [1.99, 5.11, 22.13], [2.01, 12.23, 21.98], [1.99, 8.59, 22.04], [3.98, 6.1, 22.57], [1.98, 3.6, 23.81], [0.02, 11.13, 23.51], [3.98, 4.39, 23.9], [0.0, 1.18, 22.51], [2.01, 11.36, 24.14], [2.14, 11.38, 45.12], [2.36, 11.38, 43.47], [0.1, 11.38, 43.29], [2.05, 9.5, 42.96], [2.0, 11.38, 41.16], [3.96, 9.5, 40.86], [1.69, 9.5, 40.66], [1.9, 9.5, 39.0], [3.89, 11.38, 38.45], [3.69, 11.38, 36.78], [1.96, 11.41, 36.6], [0.02, 9.51, 36.28], [0.05, 11.39, 34.5], [2.1, 9.49, 34.19], [0.37, 9.53, 34.0], [0.17, 9.54, 32.34], [2.16, 11.41, 31.78], [2.36, 11.41, 30.13], [0.1, 11.41, 29.93], [2.05, 9.52, 29.53], [1.97, 11.41, 27.88], [3.94, 9.52, 27.52], [1.67, 9.51, 27.42], [1.96, 9.74, 25.72], [2.14, 7.63, 45.12], [2.36, 7.63, 43.47], [0.1, 7.63, 43.29], [2.05, 5.76, 42.96], [2.0, 7.63, 41.16], [3.96, 5.76, 40.86], [1.69, 5.76, 40.66], [1.9, 5.76, 39.0], [3.89, 7.63, 38.45], [3.69, 7.64, 36.78], [1.96, 7.66, 36.6], [0.02, 5.77, 36.28], [0.05, 7.64, 34.5], [2.1, 5.74, 34.19], [0.37, 5.79, 34.0], [0.17, 5.8, 32.34], [2.16, 7.67, 31.78], [2.36, 7.63, 30.14], [0.1, 7.66, 29.9], [2.04, 5.79, 29.59], [1.99, 7.63, 27.66], [3.96, 5.8, 27.31], [1.69, 5.77, 27.14], [1.92, 5.68, 25.44], [2.14, 3.89, 45.12], [2.36, 3.89, 43.47], [0.1, 3.89, 43.29], [2.05, 2.01, 42.96], [2.0, 3.89, 41.16], [3.96, 2.01, 40.86], [1.69, 2.01, 40.66], [1.9, 2.01, 39.0], [3.89, 3.89, 38.45], [3.69, 3.89, 36.78], [1.96, 3.92, 36.6], [0.02, 2.02, 36.28], [0.05, 3.9, 34.5], [2.1, 2.0, 34.19], [0.37, 2.04, 34.0], [0.17, 2.05, 32.34], [2.16, 3.92, 31.78], [2.35, 3.94, 30.14], [0.08, 3.91, 29.89], [2.04, 2.05, 29.48], [1.98, 3.96, 27.7], [3.95, 2.05, 27.43], [1.68, 2.04, 27.32], [1.95, 2.17, 25.59], [2.14, 0.14, 45.12], [2.36, 0.14, 43.47], [0.1, 0.14, 43.29], [2.05, 13.25, 42.96], [2.0, 0.14, 41.16], [3.96, 13.25, 40.86], [1.69, 13.25, 40.66], [1.9, 13.25, 39.0], [3.89, 0.14, 38.45], [3.69, 0.15, 36.78], [1.96, 0.17, 36.6], [0.02, 13.26, 36.28], [0.05, 0.15, 34.5], [2.1, 13.23, 34.19], [0.37, 13.28, 34.0], [0.17, 13.29, 32.34], [2.16, 0.18, 31.78], [2.35, 0.19, 30.14], [0.09, 0.2, 29.9], [2.04, 13.31, 29.53], [1.98, 0.16, 27.63], [3.94, 13.27, 27.47], [1.67, 13.26, 27.37], [1.94, 13.05, 25.64]], "relaxed_positions_A": [[1.99, 13.08, 6.72], [0.0, 6.77, 7.21], [3.99, 13.97, 6.98], [3.98, 10.53, 7.07], [1.99, 7.65, 7.74], [0.0, 4.84, 8.33], [1.99, 13.32, 8.8], [2.0, 5.76, 8.81], [1.98, 2.16, 8.7], [3.99, 14.25, 9.22], [1.99, 11.31, 9.82], [0.0, 4.83, 10.49], [3.99, 12.27, 10.36], [0.01, 8.51, 10.37], [1.99, 5.68, 11.06], [3.99, 2.78, 11.44], [2.0, 11.19, 11.98], [2.0, 3.7, 11.98], [2.0, 14.93, 11.98], [3.99, 12.15, 12.59], [2.0, 9.16, 13.07], [0.0, 2.64, 13.67], [0.0, 10.13, 13.67], [0.0, 6.38, 13.67], [2.0, 3.6, 14.28], [0.0, 0.61, 14.76], [2.0, 9.06, 15.36], [2.0, 1.57, 15.36], [2.0, 12.81, 15.36], [3.99, 10.02, 15.97], [2.0, 7.04, 16.45], [0.0, 0.51, 17.05], [0.0, 8.0, 17.05], [0.0, 4.25, 17.05], [2.0, 1.47, 17.66], [0.0, 13.46, 18.13], [2.0, 6.94, 18.74], [2.0, 14.43, 18.74], [2.0, 10.68, 18.74], [3.99, 7.96, 19.35], [1.99, 5.05, 20.03], [0.0, 13.38, 20.42], [3.99, 5.99, 20.49], [3.99, 2.38, 20.23], [2.0, 14.26, 21.05], [0.01, 11.32, 21.53], [1.99, 5.11, 22.31], [2.0, 12.34, 22.19], [2.0, 8.68, 22.05], [3.98, 6.22, 22.76], [1.98, 3.7, 24.23], [0.01, 11.11, 23.71], [3.97, 4.58, 24.21], [-0.0, 1.24, 22.81], [2.01, 11.45, 24.44], [2.08, 11.31, 45.4], [2.3, 11.32, 43.75], [0.03, 11.32, 43.57], [1.98, 9.44, 43.24], [1.94, 11.31, 41.45], [3.9, 9.44, 41.14], [1.63, 9.44, 40.95], [1.83, 9.44, 39.29], [3.83, 11.31, 38.73], [3.62, 11.32, 37.07], [1.9, 11.35, 36.88], [-0.05, 9.45, 36.57], [-0.01, 11.33, 34.78], [2.03, 9.43, 34.47], [0.31, 9.47, 34.28], [0.1, 9.48, 32.62], [2.1, 11.35, 32.07], [2.3, 11.35, 30.41], [0.04, 11.35, 30.22], [2.03, 9.48, 29.86], [1.87, 11.37, 28.14], [3.93, 9.45, 27.76], [1.73, 9.47, 27.66], [1.93, 9.65, 25.94], [2.08, 7.57, 45.4], [2.3, 7.57, 43.75], [0.03, 7.57, 43.57], [1.98, 5.7, 43.24], [1.94, 7.57, 41.45], [3.9, 5.7, 41.14], [1.63, 5.69, 40.95], [1.83, 5.69, 39.29], [3.83, 7.57, 38.73], [3.62, 7.57, 37.07], [1.9, 7.6, 36.88], [-0.05, 5.71, 36.57], [-0.01, 7.58, 34.78], [2.03, 5.68, 34.47], [0.31, 5.72, 34.28], [0.1, 5.73, 32.62], [2.1, 7.6, 32.07], [2.31, 7.6, 30.41], [0.05, 7.6, 30.23], [2.02, 5.74, 29.88], [1.92, 7.58, 28.09], [3.92, 5.74, 27.73], [1.71, 5.71, 27.62], [1.91, 5.54, 25.92], [2.08, 3.82, 45.4], [2.3, 3.83, 43.75], [0.03, 3.83, 43.57], [1.98, 1.95, 43.24], [1.94, 3.82, 41.45], [3.9, 1.95, 41.14], [1.63, 1.95, 40.95], [1.83, 1.95, 39.29], [3.83, 3.82, 38.73], [3.62, 3.83, 37.07], [1.9, 3.86, 36.88], [-0.05, 1.96, 36.57], [-0.01, 3.84, 34.78], [2.03, 1.94, 34.47], [0.31, 1.98, 34.28], [0.1, 1.99, 32.62], [2.1, 3.86, 32.07], [2.32, 3.88, 30.41], [0.06, 3.86, 30.23], [2.02, 1.99, 29.87], [1.88, 3.86, 28.16], [3.92, 1.97, 27.76], [1.71, 1.99, 27.67], [1.92, 2.1, 25.94], [2.08, 0.08, 45.4], [2.3, 0.08, 43.75], [0.03, 0.08, 43.57], [1.98, 13.19, 43.24], [1.94, 0.08, 41.45], [3.9, 13.19, 41.14], [1.63, 13.18, 40.95], [1.83, 13.18, 39.29], [3.83, 0.08, 38.73], [3.62, 0.08, 37.07], [1.9, 0.11, 36.88], [-0.05, 13.2, 36.57], [-0.01, 0.09, 34.78], [2.03, 13.17, 34.47], [0.31, 13.21, 34.28], [0.1, 13.22, 32.62], [2.1, 0.11, 32.07], [2.32, 0.12, 30.41], [0.06, 0.12, 30.24], [2.02, 13.23, 29.87], [1.91, 0.11, 28.15], [3.91, 13.25, 27.76], [1.68, 13.23, 27.69], [1.9, 13.17, 25.94]], "largest_force_eV_per_A": 0.078}, "notes_on_the_results": {"warnings": ["The slab of Sm₂O₂Te carries a field, by which its levels are put 0.13 eV higher at the interface than in its middle. The values are less sure for that.", "The joined cell has next to no gap in r²SCAN, so the offsets depend on how the states there are filled.", "The joined cell has rearranged, moving an atom of Te in Sm₂O₂Te by 1.6 Å, and another search could end elsewhere."]}, "run_times": ["structure search with the learned potential PET-MAD and D3 (151 atoms): 591 s on 16 vCPUs (AMD EPYC).", "r²SCAN+rVV10 potentials and edges of a bulk crystal in our DFT code, 2 runs (5 to 16 atoms): 6 to 14 s each on 16 vCPUs (AMD EPYC, Intel Xeon).", "HSE06 band edges of a bulk crystal in our DFT code (5 atoms): 119 s on 16 vCPUs (AMD EPYC).", "HSE06 band edges of a bulk crystal in our DFT code (16 atoms): 13 s on 16 vCPUs (Intel Xeon).", "r²SCAN+rVV10 relaxation of a slab in our DFT code, 3 runs (55 to 151 atoms): 117 to 3,044 s each on 16 vCPUs (AMD EPYC, Intel Xeon).", "r²SCAN+rVV10 single point of a slab in our DFT code, 3 runs (55 to 151 atoms): 44 to 237 s each on 16 vCPUs (Intel Xeon)."]}